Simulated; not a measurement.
{"formula": "Ca3Pd6Sn5", "space_group": "Pmmn", "property": "plasma frequency and Fermi velocity", "method": {"name": "r²SCAN", "program": "The DFT code and BoltzTraP2 26.3.1", "known_error": "In our tests on 28 metals, its plasma frequencies missed the measured ones by 13% in the median and were mostly too high, most of all in the magnets Fe and FeSn, at 1.7 and 2.6 times the measured."}, "notes": ["BoltzTraP2 interpolated the bands from 3080 irreducible k-points. The sums over the Fermi surface are at 300 K, without spin–orbit coupling. The plasma frequency is Drude's, unscreened. All electrons are taken to have one mean free path λ, which isn't calculated. Correlations that make electrons heavier are left out."], "structure": {"origin_choice": 2, "cell": {"a": 4.521, "b": 13.339, "c": 9.73}, "sites": [["Ca", "2a", 0.25, 0.25, 0.2317], ["Ca", "4e", 0.25, 0.5564, 0.2534], ["Pd", "2b", 0.25, 0.75, 0.0783], ["Pd", "2b", 0.25, 0.75, 0.4452], ["Pd", "4e", 0.25, 0.1242, 0.9678], ["Pd", "4e", 0.25, 0.5807, 0.6328], ["Sn", "2a", 0.25, 0.25, 0.7516], ["Sn", "4e", 0.25, 0.1122, 0.5106], ["Sn", "4e", 0.25, 0.5802, 0.9072]], "relaxed_in": "r²SCAN", "starting_structure": "a guess, made by putting other elements into another crystal's structure, and relaxing or resizing it with learned potentials"}, "values": {"plasma_frequency_eV": 3.46, "rms_fermi_velocity_1e5_m_per_s": 4.71, "resistivity_times_mean_free_path_1e-16_ohm_m2": 21.2, "lowest_plasma_frequency_eV": 2.63, "highest_plasma_frequency_eV": 4.59, "resistivity_times_mean_free_path_along_best_axis_1e-16_ohm_m2": 13.2, "resistivity_times_mean_free_path_along_worst_axis_1e-16_ohm_m2": 31.9}, "ground_state": {"method": "r²SCAN", "program": "dft", "energy_above_hull_meV_per_atom": 9, "magnetic_order": "none"}, "notes_on_the_results": {"notes": ["The plasma frequency is 4.59 eV along a, 2.82 along b and 2.63 along c, with a root mean square of 3.46. On their own k-mesh, these sums have 0.43 states per eV and atom at the Fermi level.", "The resistivity times λ is 13.2 × 10⁻¹⁶ Ω m² along a, 29.5 along b and 31.9 along c, with a harmonic mean of 21.2."]}, "run_times": {"this_property": ["r²SCAN single point with band energies, 19 runs (28 atoms, 72 k-points): from 26 s (bands at 30 k-points) to 5.2 min (bands at 320 k-points) on 16 vCPUs (Intel Xeon), summing to 55 min.", "BoltzTraP2, band interpolation and Boltzmann transport, 6 runs (28 atoms, 16 bands): from 3 s (30 irreducible k-points) to 89 s (3,080 irreducible k-points) on 4 vCPUs (AMD EPYC), summing to 2.1 min.", "Together these used 15 vCPU-hours."]}}